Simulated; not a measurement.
{"formula": "K2PbTe3O12", "space_group": "R-3m", "property": "Bader charges", "method": {"name": "r²SCAN, with Bader's analysis of the density", "program": "our DFT code", "known_error": "In our tests on over 100 crystals, our DFT code's and VASP's mean charges of an element differed by 0.01 e in the median, and by about 0.3 e at most, in perchlorates, where our DFT code's match a calculation with all the electrons."}, "notes": ["Sites are numbered by element in the order of the structure's list, and are given only where an element's atoms differ by 0.05 e or more.", "A Bader charge is not an oxidation state: in a salt it's usually smaller, and in an alloy it also counts how the atoms share the space.", "Our own script averages the atoms' charges, and gives any maximum of the density on a bond between two like atoms of a non-metal or metalloid to those atoms.", "The values leave out spin–orbit coupling.", "The remaining notes are on the crystal's structure and ground state.", "The gap in r²SCAN is typically 20 to 30% too narrow, by our tests."], "structure": {"cell": {"a": 7.268, "c": 17.802}, "sites": [["K", "6c", 0, 0, 0.3753], ["Pb", "3a", 0, 0, 0], ["Te", "9d", 0.5, 0, 0.5], ["O", "18h", 0.1317, 0.8683, 0.1817], ["O", "18h", 0.1474, 0.8526, 0.9382]], "relaxed_in": "r²SCAN", "starting_structure": "a guess, made by putting other elements into another crystal's structure, and relaxing or resizing it with learned potentials"}, "values": {"mean_charges_e": {"K": 0.92, "Pb": 2.24, "Te": 3.51, "O": -1.22}, "charges_of_unlike_sites_e": {"O1": -1.26, "O2": -1.18}, "mean_basin_volumes_Å3": {"K": 23.2, "Pb": 13.5, "Te": 8.4, "O": 15.4}}, "ground_state": {"method": "r²SCAN", "program": "our DFT code", "energy_above_hull_meV_per_atom": 0, "magnetic_order": "none"}, "run_times": {"this_property": ["Our DFT code, r²SCAN single point with Bader charges (18 atoms, 5×5×5 k-mesh): 37 s on 4 vCPUs (Intel Xeon)."]}}